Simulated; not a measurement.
{"material": "I4/mcm TiSb₂(110) on Fm-3m GeTe(100)", "family": "metals on semiconductors and insulators", "design": {"substrate": "GeTe Fm-3m", "film": "TiSb2", "fit": 1}, "method": "One abrupt interface between two stoichiometric slabs in vacuum, at 0 K, with the film strained to the substrate. Indices are on the axes of each space group's standard setting. Each crystal was relaxed beforehand in r²SCAN+rVV10 in VASP. The learned potential PET-MAD ranked its faces and endings, and with D3 chose the arrangement, and but for magnetic metals and some other magnets set the film's thinning and inner displacements and each slab's far face, which DFT holds as they are. r²SCAN+rVV10 in our DFT code (PAW, 480 eV, dipole correction) relaxed up to 6 Å on each side of the interface, and the same atoms of each slab alone, for up to three pairs of endings. The values are those of the pair with the highest work of separation less the cost of its two cuts, which is the potential's less what the bare slabs gain in DFT. Band edges are those of the unstrained bulk crystals in HSE06, plus any spin–orbit shift from r²SCAN in VASP, lined up by the atoms' potentials in each slab's middle, and followed to the interface along any field there.", "check_against_measurements": {"summary": "The barriers were compared with published measurements on 249 pairs, whatever face was measured and with a pair's two barriers related by its measured gap, and were 0.45 eV off for electrons and 0.53 for holes (root mean square), with the largest misses on wide gaps. Their differences between two substrates under one metal beat predicting none, though for electrons only narrowly without the gaps of over 5 eV, but those between two metals on one substrate didn't: they were 0.44 eV off against 0.38, though 70% of those measured at 0.2 eV or more had the right sign. The works were compared with those of 62 pairs, mostly from liquid drops on ceramics or glass and then raised by 28% (the median by which the solid metals' calculated surface energies exceed their liquids' measured surface tensions), and were 0.76 J/m² too high on average, most of all on nitrides, SiC and diamond, and their differences were worse than predicting none (1.04 against 0.54 J/m²). The dipole is unchecked. Where two metals' barriers were calculated to differ by 0.65 eV or more, the measured difference was typically a third of that, so a ranking of metals is the calculation's, and may not hold in real contacts. The 25 electron barriers that were calculated at 0.6 eV or less, with 1.5 eV or more for holes, were 0.5 eV too low on average. About a fifth of the library was added after this comparison: most of its magnets, ordered alloys and semimetals, every crystal of over 24 atoms, and those with Pr, Nd or a noble gas. Eleven electron barriers with those metals, seven of them Cr's, were then 0.77 eV off, or 0.43 without Cr on BN, which was 2.2 eV too low. Three more were stopped unfinished.", "properties": {"electron barrier": {"bar": "missed, with an error in a change of substrate of 0.63 eV, against a bar of 0.40 and 1.31 for predicting no change", "least_change_taken_as_resolved": "0.65 eV"}, "hole barrier": {"bar": "missed, with an error in a change of substrate of 0.80 eV, against a bar of 0.40 and 1.71 for predicting no change", "least_change_taken_as_resolved": "0.8 eV"}}, "failed": {"a barrier's change between two metals on one substrate": "an error of 0.44 eV, against a bar of 0.40 and 0.38 for predicting no change", "work of separation": "an error in a change of 1.04 J/m², against a bar of 0.45 and 0.54 for predicting no change"}}, "known_limit": "Against measurements of liquid metals on crystals with a gap, this method's works of separation did worse than predicting no change. They are those of ideal, clean faces, and can be many times the measured ones, above all on diamond, SiC and nitrides. Our DFT code often warns that a k-mesh, which is shifted off Γ, lacks the crystal's symmetry. For 107 bulk crystals with that warning, the HSE06 gaps were within 0.1 eV of VASP's. Its effect on the slabs is untested.", "warnings": ["Spin–orbit coupling may close or invert GeTe's gap, which these edges don't allow for, so they may be out by a few tenths of an eV.", "Nothing tests how far the two crystals would react in time, or whether this interface could be grown. Other faces, endings or oxygen contents can give very different values."], "caution": "Some of these results are doubtful; see the notes after them.", "substrate": {"formula": "GeTe", "space_group": "Fm-3m", "lattice_lengths_A": [5.945, 5.945, 5.945], "face": "(100)", "cells_in_the_ending": 1, "outer_planes_before_relaxing": "GeTe, GeTe at 3.0 Å", "on_the_relaxed_bare_face": "each element's outermost atom lies at a depth of 0.0 Å for Te and 0.2 Å for Ge", "hse06_gap_eV": 0.28, "r2scan_rvv10_gap_without_spin_orbit_coupling_eV": 0.12, "spin_orbit_coupling_included": true, "bare_ionisation_energy_eV": 4.31, "bare_electron_affinity_eV": 4.03}, "film": {"formula": "TiSb2", "space_group": "I4/mcm", "lattice_lengths_A": [6.677, 6.677, 5.785], "face": "(110)", "cells_in_the_ending": 1, "outer_planes_before_relaxing": "Sb, Ti₂ at 0.9 Å, Sb at 1.9 Å", "on_the_relaxed_bare_face": "each element's outermost atom lies at a depth of 0.0 Å for Sb and 1.1 Å for Ti", "note": "The lattice lengths are the unstrained crystal's, and the bare levels the strained film's.", "bare_work_function_eV": 4.67}, "fit": "3 cells of TiSb₂(110) on 5 of GeTe(100), with [001] along [001], in 88.3 Å² and 134 atoms; the film is strained by +4.9% and +2.8% in the plane and −1.9% along its normal", "values": {"electron_barrier_eV": 0.47, "hole_barrier_eV": -0.18, "work_of_separation_J_per_m2": 1.35, "shortest_distance_across_A": 2.69, "interface_dipole_eV": 0.18}, "standard_errors": {"electron_barrier_eV": 0.2, "hole_barrier_eV": 0.2, "interface_dipole_eV": 0.2}, "definitions": {"electron_barrier_eV": "The substrate's conduction edge less the Fermi level.", "hole_barrier_eV": "The Fermi level less the substrate's valence edge.", "work_of_separation_J_per_m2": "The energy to part the interface into two relaxed slabs, with the film still strained.", "shortest_distance_across_A": "The shortest distance between an atom of the substrate and one of the film.", "interface_dipole_eV": "How far joining raises the film's levels against the substrate's, from where a common vacuum level puts them.", "standard_errors": "Rough allowances for tied endings, a field in a slab, charge in r²SCAN's bands or a semimetal's gap on the k-mesh. They aren't statistical, and leave out the method's own error."}, "search": ["the learned potential PET-MAD, with D3's dispersion, relaxed 32 placings of 2 pairs of endings, and has a work of separation of 1.34 J/m² for this one", "GeTe ends, before relaxing and in one cell of its face, in GeTe, GeTe at 3.0 Å", "TiSb₂ ends, before relaxing and in one cell of its face, in Sb, Ti₂ at 0.9 Å, Sb at 1.9 Å"], "other_endings": ["in the same DFT with TiSb₂ ending in Sb₂, Sb at 1.4 Å, Ti₂ at 2.4 Å, which ranks 0.84 J/m² behind: electron barrier 0.51 eV, hole barrier −0.23 eV, dipole +0.42 eV and work of separation 0.54 J/m², with a bare work function of 4.96 eV for TiSb₂ and Sb–Ge nearest across (its joined cell's furthest atom, of Ge, moved 0.73 Å; less sure, for charge in r²SCAN's own bands and a negative barrier)"], "bonding": "shortest distance across 2.69 Å (Sb–Ge, the film's atom first); contacts within 1.17 times their covalent radii and 0.7 Å of both atoms' shortest: Sb–Ge 5.7 per nm² at 2.69–3.02 Å, Ti–Ge 4.5 per nm² at 2.70–2.79 Å, Ti–Te 9.1 per nm² at 2.88–3.07 Å", "structure": {"cell_A": [[4.204, 4.204, 0.0], [-12.611, 8.407, 0.0], [0.0, 0.0, 50.4]], "symbols": "Ge Te Ge Te Ge Te Ge Te Ge Te Ge Te Ge Te Ge Te Ge Te Ge Te Ge Te Ge Te Ge Te Ge Te Ge Te Ge Te Ge Te Ge Te Ge Te Ge Te Ge Te Ge Te Ge Te Ge Te Ge Te Ge Te Ge Te Ge Te Ge Te Ge Te Ge Te Ge Te Ge Te Ge Te Ge Te Ge Te Ge Te Ge Te Ge Te Ge Te Sb Sb Sb Ti Ti Sb Sb Sb Sb Ti Ti Sb Sb Sb Sb Ti Ti Sb Sb Sb Sb Ti Ti Sb Sb Sb Sb Ti Ti Sb Sb Sb Sb Ti Ti Sb Sb Sb Sb Ti Ti Sb Sb Sb Sb Ti Ti Sb Sb Sb Sb Ti Ti Sb", "substrate_atoms": 80, "positions_from_the_learned_potential_A": [[-6.3, 10.68, 7.59], [-8.41, 8.29, 7.42], [-8.41, 8.5, 10.25], [-6.3, 10.41, 10.37], [-6.31, 10.51, 13.4], [-8.41, 8.41, 13.4], [-8.41, 8.41, 16.37], [-6.31, 10.51, 16.37], [-6.31, 10.51, 19.34], [-8.41, 8.41, 19.34], [-8.41, 8.41, 22.31], [-6.31, 10.51, 22.31], [-6.4, 10.8, 25.41], [-8.41, 8.36, 25.23], [-6.33, 10.85, 28.11], [-8.33, 8.02, 29.01], [-2.1, 6.47, 7.59], [-4.2, 4.08, 7.42], [-4.21, 4.3, 10.25], [-2.1, 6.2, 10.37], [-2.1, 6.31, 13.4], [-4.2, 4.2, 13.4], [-4.2, 4.2, 16.37], [-2.1, 6.31, 16.37], [-2.1, 6.31, 19.34], [-4.2, 4.2, 19.34], [-4.2, 4.2, 22.31], [-2.1, 6.31, 22.31], [-2.15, 6.57, 25.16], [-4.22, 4.19, 25.24], [-4.07, 3.96, 29.08], [-2.39, 6.2, 29.02], [-6.3, 6.47, 7.59], [-4.2, 8.29, 7.42], [-4.21, 8.5, 10.25], [-6.3, 6.2, 10.37], [-6.31, 6.31, 13.4], [-4.2, 8.41, 13.4], [-4.2, 8.41, 16.37], [-6.31, 6.31, 16.37], [-6.31, 6.31, 19.34], [-4.2, 8.41, 19.34], [-4.2, 8.41, 22.31], [-6.31, 6.31, 22.31], [-6.45, 6.4, 25.35], [-4.14, 8.46, 25.21], [-6.26, 6.53, 28.1], [-4.86, 8.75, 28.96], [2.1, 2.27, 7.59], [-8.41, 12.49, 7.42], [-0.0, 0.09, 10.25], [-10.51, 10.41, 10.37], [2.1, 2.1, 13.4], [0.0, 0.0, 13.4], [0.0, 0.0, 16.37], [2.1, 2.1, 16.37], [2.1, 2.1, 19.34], [0.0, 0.0, 19.34], [0.0, 0.0, 22.31], [2.1, 2.1, 22.31], [2.08, 2.31, 25.14], [4.15, 4.19, 25.25], [-0.43, 0.38, 29.05], [1.8, 2.15, 29.0], [-2.1, 2.27, 7.59], [0.0, 4.08, 7.42], [-0.0, 4.3, 10.25], [-2.1, 2.0, 10.37], [-2.1, 2.1, 13.4], [0.0, 4.2, 13.4], [0.0, 4.2, 16.37], [-2.1, 2.1, 16.37], [-2.1, 2.1, 19.34], [0.0, 4.2, 19.34], [0.0, 4.2, 22.31], [-2.1, 2.1, 22.31], [-2.22, 2.28, 25.28], [-0.03, 4.15, 25.17], [-0.0, 4.31, 28.17], [-2.29, 2.13, 28.09], [-6.14, 10.15, 42.98], [-8.35, 12.32, 42.98], [-3.5, 7.96, 41.7], [-8.65, 6.38, 40.67], [-6.48, 8.42, 40.68], [-7.22, 11.24, 39.86], [-2.68, 6.67, 38.39], [-4.8, 8.77, 38.39], [-7.24, 11.22, 36.97], [-6.55, 8.42, 36.07], [-8.65, 6.32, 36.08], [-3.76, 7.72, 35.21], [-6.19, 10.17, 33.77], [-8.28, 12.25, 33.78], [-3.77, 7.71, 32.34], [-8.66, 6.32, 31.45], [-6.54, 8.41, 31.45], [-7.25, 11.18, 30.65], [-4.74, 4.55, 42.98], [-6.95, 6.71, 42.98], [-2.1, 2.36, 41.7], [-3.04, 4.98, 40.67], [-0.88, 7.02, 40.68], [-5.82, 5.64, 39.86], [-1.28, 1.07, 38.39], [-3.4, 3.16, 38.39], [-5.84, 5.62, 36.97], [-0.94, 7.02, 36.07], [-3.04, 4.91, 36.08], [-2.34, 2.12, 35.17], [-4.83, 4.58, 33.78], [-6.91, 6.67, 33.77], [-2.3, 2.16, 32.23], [-3.03, 4.95, 31.54], [-0.96, 7.07, 31.47], [-5.9, 5.61, 30.64], [0.86, 3.15, 42.98], [-1.34, 5.31, 42.98], [-9.1, 9.36, 41.7], [2.56, 3.58, 40.67], [0.52, 1.41, 40.68], [-0.22, 4.24, 39.86], [-8.29, 8.07, 38.39], [-10.4, 10.17, 38.39], [-0.24, 4.22, 36.97], [0.46, 1.41, 36.07], [2.56, 3.51, 36.08], [-9.35, 9.11, 35.21], [0.83, 3.18, 33.81], [-1.28, 5.3, 33.81], [-9.36, 9.11, 32.34], [2.62, 3.51, 31.47], [0.5, 1.45, 31.52], [-0.12, 4.36, 30.83]], "relaxed_positions_A": [[-6.3, 10.68, 7.59], [-8.41, 8.29, 7.42], [-8.41, 8.5, 10.25], [-6.3, 10.41, 10.37], [-6.31, 10.51, 13.4], [-8.41, 8.41, 13.4], [-8.41, 8.41, 16.37], [-6.31, 10.51, 16.37], [-6.31, 10.51, 19.34], [-8.41, 8.41, 19.34], [-8.41, 8.41, 22.31], [-6.31, 10.51, 22.31], [-6.29, 10.86, 25.45], [-8.39, 8.45, 25.27], [-6.28, 10.97, 28.15], [-8.22, 8.06, 29.08], [-2.1, 6.47, 7.59], [-4.2, 4.08, 7.42], [-4.21, 4.3, 10.25], [-2.1, 6.2, 10.37], [-2.1, 6.31, 13.4], [-4.2, 4.2, 13.4], [-4.2, 4.2, 16.37], [-2.1, 6.31, 16.37], [-2.1, 6.31, 19.34], [-4.2, 4.2, 19.34], [-4.2, 4.2, 22.31], [-2.1, 6.31, 22.31], [-2.12, 6.55, 25.14], [-4.26, 4.21, 25.24], [-3.99, 3.83, 29.23], [-2.47, 6.15, 29.01], [-6.3, 6.47, 7.59], [-4.2, 8.29, 7.42], [-4.21, 8.5, 10.25], [-6.3, 6.2, 10.37], [-6.31, 6.31, 13.4], [-4.2, 8.41, 13.4], [-4.2, 8.41, 16.37], [-6.31, 6.31, 16.37], [-6.31, 6.31, 19.34], [-4.2, 8.41, 19.34], [-4.2, 8.41, 22.31], [-6.31, 6.31, 22.31], [-6.21, 6.58, 25.43], [-4.18, 8.43, 25.25], [-6.12, 6.62, 28.15], [-4.8, 8.87, 29.05], [2.1, 2.27, 7.59], [-8.41, 12.49, 7.42], [-0.0, 0.09, 10.25], [-10.51, 10.41, 10.37], [2.1, 2.1, 13.4], [0.0, 0.0, 13.4], [0.0, 0.0, 16.37], [2.1, 2.1, 16.37], [2.1, 2.1, 19.34], [0.0, 0.0, 19.34], [0.0, 0.0, 22.31], [2.1, 2.1, 22.31], [2.17, 2.3, 25.13], [4.17, 4.23, 25.25], [-0.53, 0.44, 29.17], [1.83, 2.14, 29.02], [-2.1, 2.27, 7.59], [0.0, 4.08, 7.42], [-0.0, 4.3, 10.25], [-2.1, 2.0, 10.37], [-2.1, 2.1, 13.4], [0.0, 4.2, 13.4], [0.0, 4.2, 16.37], [-2.1, 2.1, 16.37], [-2.1, 2.1, 19.34], [0.0, 4.2, 19.34], [0.0, 4.2, 22.31], [-2.1, 2.1, 22.31], [-2.17, 2.33, 25.21], [-0.03, 4.17, 25.18], [-0.01, 4.28, 28.15], [-2.3, 2.11, 28.03], [-6.17, 10.14, 43.0], [-8.37, 12.3, 43.01], [-3.52, 7.95, 41.72], [-8.67, 6.36, 40.7], [-6.51, 8.4, 40.71], [-7.25, 11.23, 39.89], [-2.71, 6.65, 38.42], [-4.83, 8.75, 38.42], [-7.27, 11.21, 36.99], [-6.57, 8.4, 36.1], [-8.67, 6.3, 36.1], [-3.77, 7.7, 35.22], [-6.22, 10.14, 33.8], [-8.31, 12.24, 33.8], [-3.79, 7.68, 32.35], [-8.67, 6.29, 31.51], [-6.58, 8.4, 31.51], [-7.21, 11.18, 30.7], [-4.77, 4.53, 43.0], [-6.97, 6.7, 43.01], [-2.12, 2.34, 41.72], [-3.07, 4.96, 40.7], [-0.91, 7.0, 40.71], [-5.85, 5.62, 39.89], [-1.31, 1.05, 38.42], [-3.42, 3.15, 38.42], [-5.87, 5.6, 36.99], [-0.97, 7.0, 36.1], [-3.07, 4.9, 36.1], [-2.36, 2.1, 35.19], [-4.85, 4.54, 33.8], [-6.94, 6.65, 33.8], [-2.28, 2.18, 32.22], [-3.02, 4.95, 31.58], [-0.98, 7.09, 31.47], [-5.91, 5.65, 30.68], [0.84, 3.13, 43.0], [-1.37, 5.29, 43.01], [-9.13, 9.35, 41.72], [2.54, 3.56, 40.7], [0.5, 1.4, 40.71], [-0.25, 4.22, 39.89], [-8.31, 8.06, 38.42], [-10.43, 10.15, 38.42], [-0.27, 4.2, 36.99], [0.43, 1.4, 36.1], [2.54, 3.5, 36.1], [-9.37, 9.1, 35.23], [0.81, 3.17, 33.82], [-1.29, 5.28, 33.83], [-9.39, 9.09, 32.36], [2.62, 3.5, 31.49], [0.49, 1.45, 31.54], [-0.09, 4.41, 30.83]], "largest_force_eV_per_A": 0.038}, "notes_on_the_results": {"warnings": ["The Fermi level has reached r²SCAN's own valence band, whose carriers hold it back, so the barriers are less sure. The edges are read just behind the relaxed atoms.", "A negative barrier's size isn't reliable, since the edges were corrected after the charge had settled, and the k-mesh misses the band's extremum. It means that there is little or no barrier, and that the other is about the gap.", "The joined cell has rearranged, moving an atom of Te in GeTe by 3.3 Å, and another search could end elsewhere."]}, "run_times": ["structure search with the learned potential PET-MAD and D3 (134 atoms): 266 s on 16 vCPUs (AMD EPYC).", "r²SCAN+rVV10 potentials and edges of a bulk crystal in our DFT code (2 atoms): 3 s on 16 vCPUs (AMD EPYC).", "HSE06 band edges of a bulk crystal in our DFT code (2 atoms): 5 s on 16 vCPUs (AMD EPYC).", "r²SCAN+rVV10 relaxation of a slab in our DFT code, 5 runs (54 to 134 atoms): 85 to 1,010 s each on 16 vCPUs (AMD EPYC, Intel Xeon).", "r²SCAN+rVV10 single point of a slab in our DFT code, 5 runs (54 to 134 atoms): 53 to 323 s each on 16 vCPUs (AMD EPYC)."]}